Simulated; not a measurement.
{"material": "Pm-3m LaZn(100) on P4/n SrBr₂(001)", "family": "metals on semiconductors and insulators", "design": {"substrate": "SrBr2", "film": "LaZn", "fit": 1}, "method": "One abrupt interface between two stoichiometric slabs in vacuum, at 0 K, with the film strained to the substrate. Indices are on the axes of each space group's standard setting. Each crystal was relaxed beforehand in r²SCAN+rVV10 in VASP. The learned potential PET-MAD ranked its faces and endings, and with D3 chose the arrangement, and but for magnetic metals and some other magnets set the film's thinning and inner displacements and each slab's far face, which DFT holds as they are. r²SCAN+rVV10 in our DFT code (PAW, 480 eV, dipole correction) relaxed up to 6 Å on each side of the interface, and the same atoms of each slab alone, for up to three pairs of endings. The values are those of the pair with the highest work of separation less the cost of its two cuts, which is the potential's less what the bare slabs gain in DFT. Band edges are those of the unstrained bulk crystals in HSE06, plus any spin–orbit shift from r²SCAN in VASP, lined up by the atoms' potentials in each slab's middle, and followed to the interface along any field there.", "check_against_measurements": {"summary": "The barriers were compared with published measurements on 249 pairs, whatever face was measured and with a pair's two barriers related by its measured gap, and were 0.45 eV off for electrons and 0.53 for holes (root mean square), with the largest misses on wide gaps. Their differences between two substrates under one metal beat predicting none, though for electrons only narrowly without the gaps of over 5 eV, but those between two metals on one substrate didn't: they were 0.44 eV off against 0.38, though 70% of those measured at 0.2 eV or more had the right sign. The works were compared with those of 62 pairs, mostly from liquid drops on ceramics or glass and then raised by 28% (the median by which the solid metals' calculated surface energies exceed their liquids' measured surface tensions), and were 0.76 J/m² too high on average, most of all on nitrides, SiC and diamond, and their differences were worse than predicting none (1.04 against 0.54 J/m²). The dipole is unchecked. Where two metals' barriers were calculated to differ by 0.65 eV or more, the measured difference was typically a third of that, so a ranking of metals is the calculation's, and may not hold in real contacts. The 25 electron barriers that were calculated at 0.6 eV or less, with 1.5 eV or more for holes, were 0.5 eV too low on average. About a fifth of the library was added after this comparison: most of its magnets, ordered alloys and semimetals, every crystal of over 24 atoms, and those with Pr, Nd or a noble gas. Eleven electron barriers with those metals, seven of them Cr's, were then 0.77 eV off, or 0.43 without Cr on BN, which was 2.2 eV too low. Three more were stopped unfinished.", "properties": {"electron barrier": {"bar": "missed, with an error in a change of substrate of 0.63 eV, against a bar of 0.40 and 1.31 for predicting no change", "least_change_taken_as_resolved": "0.65 eV"}, "hole barrier": {"bar": "missed, with an error in a change of substrate of 0.80 eV, against a bar of 0.40 and 1.71 for predicting no change", "least_change_taken_as_resolved": "0.8 eV"}}, "failed": {"a barrier's change between two metals on one substrate": "an error of 0.44 eV, against a bar of 0.40 and 0.38 for predicting no change", "work of separation": "an error in a change of 1.04 J/m², against a bar of 0.45 and 0.54 for predicting no change"}}, "known_limit": "Against measurements of liquid metals on crystals with a gap, this method's works of separation did worse than predicting no change. They are those of ideal, clean faces, and can be many times the measured ones, above all on diamond, SiC and nitrides.", "warnings": ["Only those faces of SrBr₂ that have small cells were tried, so it may have one of lower energy.", "Nothing tests how far the two crystals would react in time, or whether this interface could be grown. Other faces, endings or oxygen contents can give very different values."], "caution": "Some of these results are doubtful; see the notes after them.", "substrate": {"formula": "SrBr2", "space_group": "P4/n", "lattice_lengths_A": [11.598, 11.598, 7.085], "face": "(001)", "cells_in_the_ending": 1, "outer_planes_before_relaxing": "Br, Br₄ at 0.9 Å, Sr₄ at 1.8 Å, SrBr₄ at 2.7 Å (the cut goes through a plane of Br₂, and leaves it partly filled, with Br)", "on_the_relaxed_bare_face": "each element's outermost atom lies at a depth of 0.0 Å for Br and 1.8 Å for Sr", "hse06_gap_eV": 5.51, "r2scan_rvv10_gap_without_spin_orbit_coupling_eV": 5.03, "spin_orbit_coupling_included": true, "bare_ionisation_energy_eV": 7.25, "bare_electron_affinity_eV": 1.75}, "film": {"formula": "LaZn", "space_group": "Pm-3m", "lattice_lengths_A": [3.736, 3.736, 3.736], "face": "(100)", "cells_in_the_ending": 1, "outer_planes_before_relaxing": "Zn, La at 1.9 Å", "on_the_relaxed_bare_face": "each element's outermost atom lies at a depth of 0.0 Å for Zn and 1.7 Å for La", "note": "The lattice lengths are the unstrained crystal's, and the bare levels the strained film's.", "bare_work_function_eV": 3.96}, "fit": "10 cells of LaZn(100) on 1 of SrBr₂(001), with [03-1] along [100], in 134.5 Å² and 170 atoms; the film is strained by −1.8% and −1.8% in the plane and +2.5% along its normal", "values": {"electron_barrier_eV": 2.02, "hole_barrier_eV": 3.49, "work_of_separation_J_per_m2": 0.71, "shortest_distance_across_A": 2.61, "interface_dipole_eV": 0.19}, "standard_errors": {}, "definitions": {"electron_barrier_eV": "The substrate's conduction edge less the Fermi level.", "hole_barrier_eV": "The Fermi level less the substrate's valence edge.", "work_of_separation_J_per_m2": "The energy to part the interface into two relaxed slabs, with the film still strained.", "shortest_distance_across_A": "The shortest distance between an atom of the substrate and one of the film.", "interface_dipole_eV": "How far joining raises the film's levels against the substrate's, from where a common vacuum level puts them."}, "search": ["the learned potential PET-MAD, with D3's dispersion, relaxed 32 placings of 2 pairs of endings, and has a work of separation of 0.65 J/m² for this one", "SrBr₂ ends, before relaxing and in one cell of its face, in Br, Br₄ at 0.9 Å, Sr₄ at 1.8 Å, SrBr₄ at 2.7 Å (the cut goes through a plane of Br₂, and leaves it partly filled, with Br)", "LaZn ends, before relaxing and in one cell of its face, in Zn, La at 1.9 Å"], "other_endings": ["in the same DFT with LaZn ending in La, Zn at 1.9 Å, which ranks 0.09 J/m² behind: electron barrier 0.77 eV, hole barrier 4.74 eV, dipole +0.52 eV and work of separation 0.65 J/m², with a bare work function of 3.04 eV for LaZn and La–Br nearest across (its joined cell's furthest atom, of Br, moved 1.33 Å; less sure, for a rearranged joined cell and the start of a reaction or of mixing)"], "bonding": "shortest distance across 2.61 Å (Zn–Br, the film's atom first); contacts within 1.17 times their covalent radii and 0.7 Å of both atoms' shortest: Zn–Br 1.5 per nm² at 2.61–2.64 Å, La–Br 3.7 per nm² at 3.11–3.36 Å, Zn–Sr 3.7 per nm² at 3.51–3.71 Å, La–Sr 0.7 per nm² at 4.22 Å", "structure": {"cell_A": [[11.598, 0.0, 0.0], [0.0, 11.598, 0.0], [0.0, 0.0, 50.4]], "symbols": "Br Br Br Br Br Sr Sr Sr Sr Sr Br Br Br Br Br Br Br Br Br Br Sr Sr Sr Sr Sr Br Br Br Br Br Br Br Br Br Br Sr Sr Sr Sr Sr Br Br Br Br Br Br Br Br Br Br Sr Sr Sr Sr Sr Br Br Br Br Br Br Br Br Br Br Sr Sr Sr Sr Sr Br Br Br Br Br Br Br Br Br Br Sr Sr Sr Sr Sr Br Br Br Br Br La Zn La Zn La Zn La Zn La Zn La Zn La Zn La Zn La Zn La Zn La Zn La Zn La Zn La Zn La Zn La Zn La Zn La Zn La Zn La Zn La Zn La Zn La Zn La Zn La Zn La Zn La Zn La Zn La Zn La Zn La Zn La Zn La Zn La Zn La Zn La Zn La Zn La Zn La Zn La Zn", "substrate_atoms": 90, "positions_from_the_learned_potential_A": [[5.8, 5.8, 7.55], [9.19, 6.78, 8.77], [10.69, 3.17, 8.8], [2.41, 4.82, 8.77], [0.92, 8.43, 8.8], [9.74, 9.61, 9.74], [7.63, 4.19, 9.39], [1.85, 1.99, 9.73], [3.97, 7.41, 9.39], [11.6, 5.8, 10.33], [8.17, 1.0, 10.41], [4.79, 2.44, 10.47], [3.43, 10.6, 10.4], [6.81, 9.16, 10.47], [5.8, 5.8, 11.24], [0.0, 11.6, 11.1], [9.15, 4.77, 12.07], [0.99, 3.41, 12.23], [2.44, 6.83, 12.07], [10.6, 8.19, 12.23], [5.8, 0.0, 12.2], [7.64, 7.52, 13.02], [9.84, 1.86, 12.96], [3.95, 4.09, 13.02], [1.76, 9.74, 12.96], [8.25, 10.51, 13.86], [6.89, 2.45, 13.86], [3.35, 1.09, 13.86], [4.71, 9.15, 13.86], [5.8, 5.8, 14.76], [0.0, 0.0, 14.76], [9.15, 6.89, 15.66], [10.51, 3.35, 15.66], [2.45, 4.71, 15.66], [1.09, 8.25, 15.66], [9.72, 9.88, 16.54], [7.52, 3.92, 16.54], [1.88, 1.72, 16.54], [4.08, 7.68, 16.54], [0.0, 5.8, 17.3], [8.21, 1.02, 17.55], [4.78, 2.41, 17.55], [3.39, 10.58, 17.55], [6.82, 9.18, 17.55], [5.8, 5.8, 18.3], [0.0, 0.0, 18.3], [9.18, 4.78, 19.06], [1.02, 3.39, 19.06], [2.41, 6.82, 19.06], [10.58, 8.21, 19.06], [5.8, 0.0, 19.31], [7.68, 7.52, 20.06], [9.88, 1.88, 20.06], [3.92, 4.08, 20.06], [1.72, 9.72, 20.06], [8.25, 10.51, 20.94], [6.89, 2.45, 20.94], [3.35, 1.09, 20.94], [4.71, 9.15, 20.94], [5.8, 5.8, 21.84], [0.0, 0.0, 21.84], [9.15, 6.89, 22.75], [10.51, 3.35, 22.75], [2.45, 4.71, 22.75], [1.09, 8.25, 22.75], [9.78, 9.87, 23.57], [7.51, 3.97, 23.58], [1.83, 1.74, 23.57], [4.12, 7.67, 23.58], [11.59, 5.8, 24.28], [8.26, 1.09, 24.51], [4.69, 2.48, 24.54], [3.31, 10.54, 24.49], [6.91, 9.13, 24.47], [5.81, 5.79, 25.55], [0.01, 11.59, 25.57], [9.2, 4.8, 26.12], [0.97, 3.41, 26.14], [2.39, 6.77, 26.03], [10.61, 8.18, 26.14], [5.79, 11.59, 25.97], [7.76, 7.49, 27.18], [9.83, 1.96, 27.11], [3.81, 4.1, 27.16], [1.79, 9.59, 27.09], [8.37, 10.69, 27.62], [6.63, 2.57, 27.67], [3.17, 0.87, 27.72], [4.96, 8.98, 27.47], [11.54, 11.06, 29.41], [8.1, 6.55, 42.85], [6.94, 8.86, 41.13], [8.1, 6.54, 39.15], [6.94, 8.86, 37.3], [8.1, 6.54, 35.39], [7.3, 8.86, 33.49], [8.08, 6.45, 31.51], [6.31, 8.97, 30.14], [9.26, 10.03, 42.85], [8.1, 0.74, 41.13], [9.26, 10.02, 39.15], [8.1, 0.74, 37.3], [9.26, 10.02, 35.39], [8.27, 0.84, 33.58], [9.27, 9.71, 31.11], [7.35, 0.15, 29.81], [10.42, 1.91, 42.85], [9.26, 4.22, 41.13], [10.42, 1.9, 39.15], [9.26, 4.22, 37.3], [10.42, 1.9, 35.39], [8.87, 3.9, 33.25], [10.2, 1.67, 31.41], [9.71, 4.31, 29.77], [4.62, 7.71, 42.85], [3.46, 10.02, 41.13], [4.62, 7.7, 39.15], [3.46, 10.02, 37.3], [4.62, 7.7, 35.39], [3.11, 10.2, 33.29], [4.76, 7.7, 32.37], [3.84, 9.97, 30.48], [5.78, 11.19, 42.85], [4.62, 1.9, 41.13], [5.78, 11.18, 39.15], [4.62, 1.9, 37.3], [5.78, 11.18, 35.39], [4.41, 2.19, 33.34], [5.86, 11.35, 32.25], [4.79, 0.83, 29.82], [6.94, 3.07, 42.85], [5.78, 5.38, 41.13], [6.94, 3.06, 39.15], [5.78, 5.38, 37.3], [6.94, 3.06, 35.39], [5.9, 4.98, 33.32], [6.78, 3.18, 30.76], [5.57, 6.03, 29.81], [1.14, 8.87, 42.85], [11.58, 11.18, 41.13], [1.14, 8.86, 39.15], [11.58, 11.18, 37.3], [1.14, 8.86, 35.39], [0.02, 11.1, 33.39], [1.11, 8.73, 31.35], [3.47, 7.56, 29.6], [2.3, 0.75, 42.85], [1.14, 3.06, 41.13], [2.3, 0.74, 39.15], [1.14, 3.06, 37.3], [2.3, 0.74, 35.39], [1.31, 2.9, 33.43], [2.09, 0.92, 31.17], [0.7, 3.6, 29.74], [3.46, 4.23, 42.85], [2.3, 6.54, 41.13], [3.46, 4.22, 39.15], [2.3, 6.54, 37.3], [3.46, 4.22, 35.39], [2.21, 6.55, 33.54], [3.42, 4.48, 31.36], [1.42, 6.11, 29.53], [11.58, 5.39, 42.85], [10.42, 7.7, 41.13], [11.58, 5.38, 39.15], [10.42, 7.7, 37.3], [11.58, 5.38, 35.39], [10.33, 7.88, 33.43], [11.42, 5.22, 32.13], [10.55, 6.92, 29.74]], "relaxed_positions_A": [[5.8, 5.8, 7.55], [9.19, 6.78, 8.77], [10.69, 3.17, 8.8], [2.41, 4.82, 8.77], [0.92, 8.43, 8.8], [9.74, 9.61, 9.74], [7.63, 4.19, 9.39], [1.85, 1.99, 9.73], [3.97, 7.41, 9.39], [11.6, 5.8, 10.33], [8.17, 1.0, 10.41], [4.79, 2.44, 10.47], [3.43, 10.6, 10.4], [6.81, 9.16, 10.47], [5.8, 5.8, 11.24], [0.0, 11.6, 11.1], [9.15, 4.77, 12.07], [0.99, 3.41, 12.23], [2.44, 6.83, 12.07], [10.6, 8.19, 12.23], [5.8, 0.0, 12.2], [7.64, 7.52, 13.02], [9.84, 1.86, 12.96], [3.95, 4.09, 13.02], [1.76, 9.74, 12.96], [8.25, 10.51, 13.86], [6.89, 2.45, 13.86], [3.35, 1.09, 13.86], [4.71, 9.15, 13.86], [5.8, 5.8, 14.76], [0.0, 0.0, 14.76], [9.15, 6.89, 15.66], [10.51, 3.35, 15.66], [2.45, 4.71, 15.66], [1.09, 8.25, 15.66], [9.72, 9.88, 16.54], [7.52, 3.92, 16.54], [1.88, 1.72, 16.54], [4.08, 7.68, 16.54], [0.0, 5.8, 17.3], [8.21, 1.02, 17.55], [4.78, 2.41, 17.55], [3.39, 10.58, 17.55], [6.82, 9.18, 17.55], [5.8, 5.8, 18.3], [0.0, 0.0, 18.3], [9.18, 4.78, 19.06], [1.02, 3.39, 19.06], [2.41, 6.82, 19.06], [10.58, 8.21, 19.06], [5.8, 0.0, 19.31], [7.68, 7.52, 20.06], [9.88, 1.88, 20.06], [3.92, 4.08, 20.06], [1.72, 9.72, 20.06], [8.25, 10.51, 20.94], [6.89, 2.45, 20.94], [3.35, 1.09, 20.94], [4.71, 9.15, 20.94], [5.8, 5.8, 21.84], [0.0, 0.0, 21.84], [9.15, 6.89, 22.75], [10.51, 3.35, 22.75], [2.45, 4.71, 22.75], [1.09, 8.25, 22.75], [9.79, 9.87, 23.62], [7.49, 3.96, 23.63], [1.83, 1.72, 23.61], [4.14, 7.68, 23.65], [11.59, 5.8, 24.3], [8.28, 1.07, 24.47], [4.71, 2.5, 24.49], [3.3, 10.57, 24.44], [6.91, 9.13, 24.44], [5.81, 5.79, 25.58], [0.02, 11.58, 25.56], [9.23, 4.8, 26.1], [0.97, 3.4, 26.13], [2.37, 6.76, 26.04], [10.61, 8.18, 26.15], [5.79, 11.6, 25.95], [7.76, 7.5, 27.25], [9.83, 1.94, 27.12], [3.82, 4.08, 27.22], [1.82, 9.59, 27.17], [8.37, 10.7, 27.59], [6.7, 2.61, 27.57], [3.2, 0.92, 27.65], [4.92, 9.0, 27.38], [11.52, 11.14, 29.36], [8.05, 6.54, 42.91], [6.9, 8.86, 41.18], [8.05, 6.54, 39.21], [6.9, 8.85, 37.36], [8.06, 6.53, 35.45], [7.28, 8.84, 33.47], [8.12, 6.4, 31.52], [6.39, 8.86, 30.2], [9.21, 10.02, 42.91], [8.06, 0.74, 41.18], [9.21, 10.01, 39.21], [8.06, 0.74, 37.36], [9.21, 10.01, 35.45], [8.23, 0.86, 33.53], [9.27, 9.8, 31.16], [7.25, 0.06, 29.74], [10.37, 1.9, 42.91], [9.22, 4.22, 41.18], [10.37, 1.9, 39.21], [9.21, 4.22, 37.36], [10.37, 1.9, 35.45], [8.78, 3.85, 33.22], [10.36, 1.81, 31.48], [9.78, 4.36, 29.65], [4.57, 7.7, 42.91], [3.42, 10.02, 41.18], [4.57, 7.7, 39.21], [3.42, 10.01, 37.36], [4.58, 7.69, 35.45], [3.11, 10.16, 33.42], [4.68, 7.7, 32.38], [3.82, 9.95, 30.31], [5.73, 11.18, 42.91], [4.58, 1.9, 41.18], [5.73, 11.17, 39.21], [4.58, 1.9, 37.36], [5.74, 11.17, 35.45], [4.39, 2.14, 33.43], [5.79, 11.3, 32.19], [4.75, 0.85, 29.78], [6.89, 3.06, 42.91], [5.74, 5.38, 41.18], [6.89, 3.06, 39.21], [5.74, 5.37, 37.36], [6.9, 3.06, 35.45], [5.92, 4.94, 33.27], [6.87, 3.12, 30.63], [5.55, 6.07, 29.83], [1.09, 8.86, 42.91], [11.54, 11.18, 41.18], [1.09, 8.86, 39.21], [11.53, 11.17, 37.36], [1.1, 8.85, 35.45], [-0.03, 11.1, 33.45], [1.05, 8.75, 31.45], [3.41, 7.52, 29.62], [2.25, 0.74, 42.91], [1.1, 3.06, 41.18], [2.25, 0.74, 39.21], [1.1, 3.06, 37.36], [2.26, 0.74, 35.45], [1.27, 2.97, 33.47], [2.09, 0.86, 31.23], [0.82, 3.63, 29.69], [3.41, 4.22, 42.91], [2.26, 6.54, 41.18], [3.41, 4.22, 39.21], [2.26, 6.53, 37.36], [3.42, 4.22, 35.45], [2.17, 6.52, 33.62], [3.42, 4.41, 31.4], [1.39, 6.13, 29.5], [11.53, 5.38, 42.91], [10.38, 7.7, 41.18], [11.53, 5.38, 39.21], [10.37, 7.69, 37.36], [11.53, 5.37, 35.45], [10.25, 7.86, 33.48], [11.39, 5.3, 32.1], [10.55, 7.03, 29.67]], "largest_force_eV_per_A": 0.032}, "notes_on_the_results": {"warnings": ["SrBr₂'s bare levels, and so the dipole, are those of its partly filled plane, and may be far from a real surface's. So may the line-up, where the crystals hardly bond.", "The joined cell has rearranged, moving an atom of Zn in LaZn by 5.0 Å, and another search could end elsewhere.", "Alone, the slab of LaZn has rearranged, moving an atom of Zn by 4.1 Å, much as in the joined cell. Its bare levels are that slab's, and the work is measured against it."]}, "run_times": ["structure search with the learned potential PET-MAD and D3 (170 atoms): 329 s on 16 vCPUs (AMD EPYC).", "r²SCAN+rVV10 potentials and edges of a bulk crystal in our DFT code (30 atoms): 19 s on 16 vCPUs (Intel Xeon).", "HSE06 band edges of a bulk crystal in our DFT code (30 atoms): 23 s on 60 vCPUs (AMD EPYC).", "r²SCAN+rVV10 relaxation of a slab in our DFT code, 3 runs (90 to 170 atoms): 56 to 1,738 s each on 16 vCPUs (Intel Xeon).", "r²SCAN+rVV10 single point of a slab in our DFT code, 2 runs (170 atoms): 418 to 465 s each on 60 vCPUs (AMD EPYC).", "r²SCAN+rVV10 single point of a slab in our DFT code (90 atoms): 193 s on 16 vCPUs (Intel Xeon).", "r²SCAN+rVV10 relaxation of a slab in our DFT code, 2 runs (80 atoms): 398 to 658 s each on 16 vCPUs (Intel Xeon).", "r²SCAN+rVV10 single point of a slab in our DFT code, 2 runs (80 atoms): 1,567 to 1,607 s each on 16 vCPUs (Intel Xeon)."]}